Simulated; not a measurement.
{"material": "Pm-3m TiIr₃(110) on Imma MgB₇(001)", "family": "metals on semiconductors and insulators", "design": {"substrate": "MgB7", "film": "TiIr3", "fit": 1}, "method": "One abrupt interface between two stoichiometric slabs in vacuum, at 0 K, with the film strained to the substrate. Indices are on the axes of each space group's standard setting. Each crystal was relaxed beforehand in r²SCAN+rVV10 in VASP. The learned potential PET-MAD ranked its faces and endings, and with D3 chose the arrangement, and but for magnetic metals and some other magnets set the film's thinning and inner displacements and each slab's far face, which DFT holds as they are. r²SCAN+rVV10 in our DFT code (PAW, 480 eV, dipole correction) relaxed up to 6 Å on each side of the interface, and the same atoms of each slab alone, for up to three pairs of endings. The values are those of the pair with the highest work of separation less the cost of its two cuts, which is the potential's less what the bare slabs gain in DFT. Band edges are those of the unstrained bulk crystals in HSE06, plus any spin–orbit shift from r²SCAN in VASP, lined up by the atoms' potentials in each slab's middle, and followed to the interface along any field there.", "check_against_measurements": {"summary": "The barriers were compared with published measurements on 249 pairs, whatever face was measured and with a pair's two barriers related by its measured gap, and were 0.45 eV off for electrons and 0.53 for holes (root mean square), with the largest misses on wide gaps. Their differences between two substrates under one metal beat predicting none, though for electrons only narrowly without the gaps of over 5 eV, but those between two metals on one substrate didn't: they were 0.44 eV off against 0.38, though 70% of those measured at 0.2 eV or more had the right sign. The works were compared with those of 62 pairs, mostly from liquid drops on ceramics or glass and then raised by 28% (the median by which the solid metals' calculated surface energies exceed their liquids' measured surface tensions), and were 0.76 J/m² too high on average, most of all on nitrides, SiC and diamond, and their differences were worse than predicting none (1.04 against 0.54 J/m²). The dipole is unchecked. Where two metals' barriers were calculated to differ by 0.65 eV or more, the measured difference was typically a third of that, so a ranking of metals is the calculation's, and may not hold in real contacts. The 25 electron barriers that were calculated at 0.6 eV or less, with 1.5 eV or more for holes, were 0.5 eV too low on average. About a fifth of the library was added after this comparison: most of its magnets, ordered alloys and semimetals, every crystal of over 24 atoms, and those with Pr, Nd or a noble gas. Eleven electron barriers with those metals, seven of them Cr's, were then 0.77 eV off, or 0.43 without Cr on BN, which was 2.2 eV too low. Three more were stopped unfinished.", "properties": {"electron barrier": {"bar": "missed, with an error in a change of substrate of 0.63 eV, against a bar of 0.40 and 1.31 for predicting no change", "least_change_taken_as_resolved": "0.65 eV"}, "hole barrier": {"bar": "missed, with an error in a change of substrate of 0.80 eV, against a bar of 0.40 and 1.71 for predicting no change", "least_change_taken_as_resolved": "0.8 eV"}}, "failed": {"a barrier's change between two metals on one substrate": "an error of 0.44 eV, against a bar of 0.40 and 0.38 for predicting no change", "work of separation": "an error in a change of 1.04 J/m², against a bar of 0.45 and 0.54 for predicting no change"}}, "known_limit": "Against measurements of liquid metals on crystals with a gap, this method's works of separation did worse than predicting no change. They are those of ideal, clean faces, and can be many times the measured ones, above all on diamond, SiC and nitrides. Our DFT code often warns that a k-mesh, which is shifted off Γ, lacks the crystal's symmetry. For 107 bulk crystals with that warning, the HSE06 gaps were within 0.1 eV of VASP's. Its effect on the slabs is untested.", "warnings": ["Only those faces of MgB₇ that have small cells were tried, so it may have one of lower energy.", "Nothing tests how far the two crystals would react in time, or whether this interface could be grown. Other faces, endings or oxygen contents can give very different values."], "caution": "Some of these results are doubtful; see the notes after them.", "substrate": {"formula": "MgB7", "space_group": "Imma", "lattice_lengths_A": [5.954, 10.416, 8.092], "face": "(001)", "cells_in_the_ending": 1, "outer_planes_before_relaxing": "Mg, B₆ at 0.7 Å, MgB₂ at 1.0 Å, B₆ at 1.7 Å (the cut goes through a plane of Mg₂, and leaves it partly filled, with Mg)", "on_the_relaxed_bare_face": "each element's outermost atom lies at a depth of 0.0 Å for Mg and 0.8 Å for B", "hse06_gap_eV": 2.15, "r2scan_rvv10_gap_without_spin_orbit_coupling_eV": 1.67, "spin_orbit_coupling_included": false, "bare_ionisation_energy_eV": 5.49, "bare_electron_affinity_eV": 3.34}, "film": {"formula": "TiIr3", "space_group": "Pm-3m", "lattice_lengths_A": [3.841, 3.841, 3.841], "face": "(110)", "cells_in_the_ending": 1, "outer_planes_before_relaxing": "Ir₂, TiIr at 1.4 Å, Ir₂ at 2.7 Å", "on_the_relaxed_bare_face": "each element's outermost atom lies at a depth of 0.0 Å for Ir and 1.3 Å for Ti", "note": "The lattice lengths are the unstrained crystal's, and the bare levels the strained film's.", "bare_work_function_eV": 4.81}, "fit": "6 cells of TiIr₃(110) on 2 of MgB₇(001), with [1-10] along [010], in 124.0 Å² and 376 atoms; the film is strained by +3.4% and −4.1% in the plane and −0.3% along its normal", "values": {"electron_barrier_eV": 0.99, "hole_barrier_eV": 1.16, "work_of_separation_J_per_m2": 3.93, "shortest_distance_across_A": 2.01, "interface_dipole_eV": 0.48}, "standard_errors": {}, "definitions": {"electron_barrier_eV": "The substrate's conduction edge less the Fermi level.", "hole_barrier_eV": "The Fermi level less the substrate's valence edge.", "work_of_separation_J_per_m2": "The energy to part the interface into two relaxed slabs, with the film still strained.", "shortest_distance_across_A": "The shortest distance between an atom of the substrate and one of the film.", "interface_dipole_eV": "How far joining raises the film's levels against the substrate's, from where a common vacuum level puts them."}, "search": ["the learned potential PET-MAD, with D3's dispersion, relaxed 32 placings of 2 pairs of endings, and has a work of separation of 4.30 J/m² for this one", "MgB₇ ends, before relaxing and in one cell of its face, in Mg, B₆ at 0.7 Å, MgB₂ at 1.0 Å, B₆ at 1.7 Å (the cut goes through a plane of Mg₂, and leaves it partly filled, with Mg)", "TiIr₃ ends, before relaxing and in one cell of its face, in Ir₂, TiIr at 1.4 Å, Ir₂ at 2.7 Å"], "other_endings": ["in the same DFT with TiIr₃ ending in TiIr, Ir₂ at 1.4 Å, TiIr at 2.7 Å, which ranks 0.55 J/m² behind: electron barrier 0.85 eV, hole barrier 1.31 eV, dipole +0.13 eV and work of separation 3.38 J/m², with a bare work function of 4.32 eV for TiIr₃ and Ir–B nearest across (its joined cell's furthest atom, of Ir, moved 1.07 Å; less sure, for states deep in a bare slab's gap)"], "bonding": "shortest distance across 2.01 Å (Ir–B, the film's atom first); contacts within 1.17 times their covalent radii and 0.7 Å of both atoms' shortest: Ir–B 16.9 per nm² at 2.01–2.59 Å, Ir–Mg 9.7 per nm² at 2.50–3.18 Å", "structure": {"cell_A": [[0.0, 10.416, 0.0], [-11.909, 0.0, 0.0], [0.0, 0.0, 43.2]], "symbols": "Mg B B B B B B Mg B B B B B B B B B B B B B B B B Mg B B B B B B Mg Mg B B B B B B Mg B B B B B B B B B B B B B B B B Mg B B B B B B Mg Mg B B B B B B Mg B B B B B B B B B B B B B B B B Mg B B B B B B Mg Mg B B B B B B Mg B B B B B B B B B B B B B B B B Mg B B B B B B Mg Mg B B B B B B Mg B B B B B B B B B B B B B B B B Mg B B B B B B Mg Mg B B B B B B Mg B B B B B B B B B B B B B B B B Mg B B B B B B Mg Mg B B B B B B Mg B B B B B B B B B B B B B B B B Mg B B B B B B Mg Mg B B B B B B Mg B B B B B B B B B B B B B B B B Mg B B B B B B Mg Ti Ir Ir Ir Ti Ir Ir Ir Ti Ir Ir Ir Ti Ir Ir Ir Ti Ir Ir Ir Ti Ir Ir Ir Ti Ir Ir Ir Ti Ir Ir Ir Ti Ir Ir Ir Ti Ir Ir Ir Ti Ir Ir Ir Ti Ir Ir Ir Ti Ir Ir Ir Ti Ir Ir Ir Ti Ir Ir Ir Ti Ir Ir Ir Ti Ir Ir Ir Ti Ir Ir Ir Ti Ir Ir Ir Ti Ir Ir Ir Ti Ir Ir Ir Ti Ir Ir Ir Ti Ir Ir Ir Ti Ir Ir Ir Ti Ir Ir Ir Ti Ir Ir Ir Ti Ir Ir Ir Ti Ir Ir Ir Ti Ir Ir Ir Ti Ir Ir Ir", "substrate_atoms": 256, "positions_from_the_learned_potential_A": [[-1.73, 2.6, 7.03], [-2.98, 0.79, 7.63], [-2.98, 4.41, 7.63], [-3.82, 9.78, 7.8], [-2.14, 5.86, 7.8], [-2.14, 9.76, 7.8], [-3.83, 5.84, 7.8], [-11.84, 7.79, 7.89], [-5.94, 3.44, 8.26], [-11.89, 1.77, 8.26], [-1.45, 0.82, 8.57], [-4.5, 4.35, 8.55], [-4.5, 0.85, 8.55], [-1.45, 4.39, 8.57], [-2.98, 8.66, 8.87], [-2.99, 6.96, 8.87], [-2.98, 1.75, 9.16], [-2.98, 3.46, 9.16], [-4.49, 9.61, 9.38], [-1.47, 6.02, 9.38], [-1.47, 9.6, 9.38], [-4.49, 6.01, 9.38], [-5.96, 6.73, 9.96], [-5.96, 8.89, 9.95], [-11.86, 2.6, 10.41], [-2.05, 0.68, 10.29], [-3.91, 4.53, 10.29], [-3.91, 0.68, 10.29], [-2.05, 4.53, 10.29], [-2.98, 9.58, 10.43], [-2.98, 6.04, 10.43], [-4.46, 7.81, 11.04], [-1.5, 7.81, 11.04], [-5.95, 6.07, 11.63], [-5.95, 9.55, 11.62], [-0.94, 4.54, 11.72], [-5.02, 0.66, 11.72], [-5.01, 4.55, 11.72], [-0.94, 0.66, 11.72], [-2.98, 2.6, 11.95], [-2.98, 8.94, 12.11], [-2.98, 6.68, 12.11], [-4.48, 6.02, 12.68], [-1.47, 9.6, 12.68], [-1.47, 6.02, 12.68], [-4.48, 9.6, 12.68], [-5.95, 3.48, 12.85], [-5.95, 1.73, 12.85], [-5.95, 6.94, 13.24], [-5.95, 8.68, 13.24], [-1.47, 4.39, 13.41], [-4.48, 0.81, 13.41], [-4.48, 4.39, 13.41], [-1.47, 0.81, 13.41], [-2.98, 1.48, 13.98], [-2.98, 3.73, 13.98], [-2.98, 7.81, 14.14], [-5.03, 5.87, 14.37], [-0.93, 9.75, 14.37], [-0.93, 5.87, 14.37], [-5.03, 9.75, 14.37], [-5.95, 4.35, 14.47], [0.0, 0.86, 14.47], [-1.49, 2.6, 15.07], [-4.47, 2.6, 15.07], [-2.98, 0.86, 15.67], [-2.98, 4.35, 15.67], [-3.9, 9.75, 15.77], [-2.05, 5.87, 15.77], [-2.05, 9.75, 15.77], [-3.9, 5.87, 15.77], [0.0, 7.81, 16.0], [-5.95, 3.73, 16.16], [-5.95, 1.48, 16.16], [-1.51, 0.81, 16.73], [-4.45, 4.39, 16.73], [-4.45, 0.81, 16.73], [-1.51, 4.39, 16.73], [-2.98, 8.68, 16.89], [-2.98, 6.94, 16.89], [-2.98, 1.73, 17.29], [-2.98, 3.48, 17.29], [-4.45, 9.6, 17.45], [-1.51, 6.02, 17.45], [-1.51, 9.6, 17.45], [-4.45, 6.02, 17.45], [-5.95, 6.68, 18.03], [-5.95, 8.94, 18.03], [-5.81, 2.57, 18.21], [-2.04, 0.67, 18.39], [-3.91, 4.55, 18.43], [-3.9, 0.68, 18.44], [-2.04, 4.56, 18.4], [-2.99, 9.56, 18.53], [-2.98, 6.08, 18.53], [-4.5, 7.81, 19.17], [-1.51, 7.81, 19.1], [-5.95, 6.04, 19.73], [-5.96, 9.58, 19.7], [-0.96, 4.56, 19.82], [-5.02, 0.69, 19.89], [-5.0, 4.52, 19.89], [-0.91, 0.67, 19.74], [-2.9, 2.73, 19.85], [-3.0, 8.9, 20.25], [-2.99, 6.75, 20.27], [-4.48, 6.03, 20.82], [-1.5, 9.63, 20.72], [-1.52, 6.01, 20.8], [-4.5, 9.6, 20.83], [-11.9, 3.45, 20.85], [-6.0, 1.72, 21.02], [-5.98, 6.96, 21.27], [-6.0, 8.65, 21.25], [-1.52, 4.33, 21.52], [-4.56, 0.77, 21.71], [-4.49, 4.41, 21.64], [-1.46, 0.87, 21.39], [-2.91, 1.67, 21.85], [-2.97, 3.5, 22.09], [-2.4, 7.95, 22.45], [-5.05, 5.97, 22.5], [-0.85, 9.85, 22.27], [-0.88, 5.76, 22.42], [-5.21, 9.65, 22.45], [-6.01, 4.52, 22.6], [-0.02, 0.92, 22.42], [-5.56, 2.52, 23.21], [-7.69, 2.6, 7.03], [-8.93, 0.79, 7.63], [-8.94, 4.41, 7.63], [-9.78, 9.78, 7.8], [-8.1, 5.86, 7.8], [-8.1, 9.76, 7.8], [-9.78, 5.84, 7.8], [-5.89, 7.79, 7.89], [-11.89, 3.44, 8.26], [-5.94, 1.77, 8.26], [-7.4, 0.82, 8.57], [-10.45, 4.35, 8.55], [-10.45, 0.85, 8.55], [-7.41, 4.39, 8.57], [-8.94, 8.66, 8.87], [-8.94, 6.96, 8.87], [-8.94, 1.75, 9.16], [-8.94, 3.46, 9.16], [-10.45, 9.61, 9.38], [-7.42, 6.02, 9.38], [-7.42, 9.6, 9.38], [-10.45, 6.01, 9.38], [-0.0, 6.73, 9.96], [-0.0, 8.89, 9.95], [-5.9, 2.6, 10.41], [-8.0, 0.68, 10.29], [-9.86, 4.53, 10.29], [-9.86, 0.68, 10.29], [-8.01, 4.53, 10.29], [-8.93, 9.58, 10.43], [-8.93, 6.04, 10.43], [-10.41, 7.81, 11.04], [-7.45, 7.81, 11.04], [-11.91, 6.07, 11.63], [-0.0, 9.55, 11.62], [-6.89, 4.54, 11.72], [-10.97, 0.66, 11.72], [-10.97, 4.55, 11.72], [-6.9, 0.66, 11.72], [-8.93, 2.6, 11.95], [-8.93, 8.94, 12.11], [-8.93, 6.68, 12.11], [-10.44, 6.02, 12.68], [-7.43, 9.6, 12.68], [-7.43, 6.02, 12.68], [-10.44, 9.6, 12.68], [0.0, 3.48, 12.85], [-11.91, 1.73, 12.85], [0.0, 6.94, 13.24], [0.0, 8.68, 13.24], [-7.43, 4.39, 13.41], [-10.44, 0.81, 13.41], [-10.44, 4.39, 13.41], [-7.43, 0.81, 13.41], [-8.93, 1.48, 13.98], [-8.93, 3.73, 13.98], [-8.93, 7.81, 14.14], [-10.98, 5.87, 14.37], [-6.88, 9.75, 14.37], [-6.88, 5.87, 14.37], [-10.98, 9.75, 14.37], [0.0, 4.35, 14.47], [-5.95, 0.86, 14.47], [-7.44, 2.6, 15.07], [-10.42, 2.6, 15.07], [-8.93, 0.86, 15.67], [-8.93, 4.35, 15.67], [-9.86, 9.75, 15.77], [-8.0, 5.87, 15.77], [-8.0, 9.75, 15.77], [-9.86, 5.87, 15.77], [-5.95, 7.81, 16.0], [0.0, 3.73, 16.16], [0.0, 1.48, 16.16], [-7.46, 0.81, 16.73], [-10.4, 4.39, 16.73], [-10.4, 0.81, 16.73], [-7.46, 4.39, 16.73], [-8.93, 8.68, 16.89], [-8.93, 6.94, 16.89], [-8.93, 1.73, 17.29], [-8.93, 3.48, 17.29], [-10.4, 9.6, 17.45], [-7.46, 6.02, 17.45], [-7.46, 9.6, 17.45], [-10.4, 6.02, 17.45], [0.0, 6.68, 18.03], [0.0, 8.94, 18.03], [-11.82, 2.59, 18.21], [-7.99, 0.66, 18.4], [-9.87, 4.55, 18.41], [-9.86, 0.66, 18.4], [-7.99, 4.55, 18.41], [-8.93, 9.55, 18.5], [-8.93, 6.07, 18.52], [-10.42, 7.8, 19.08], [-7.43, 7.8, 19.13], [-0.01, 6.06, 19.71], [-11.9, 9.57, 19.64], [-6.88, 4.53, 19.85], [-10.96, 0.67, 19.77], [-10.96, 4.56, 19.8], [-6.88, 0.68, 19.82], [-8.75, 2.6, 19.76], [-8.94, 8.87, 20.18], [-8.93, 6.76, 20.24], [-10.41, 6.03, 20.78], [-7.47, 9.58, 20.71], [-7.44, 6.04, 20.79], [-10.4, 9.62, 20.74], [-5.97, 3.48, 21.03], [-11.9, 1.76, 20.82], [-0.01, 6.95, 21.31], [-11.91, 8.72, 21.2], [-7.46, 4.43, 21.53], [-10.41, 0.87, 21.47], [-10.37, 4.39, 21.48], [-7.52, 0.77, 21.5], [-8.9, 1.7, 21.85], [-8.86, 3.51, 21.86], [-9.54, 7.91, 22.37], [-11.04, 5.79, 22.42], [-7.0, 9.6, 22.35], [-6.93, 5.97, 22.49], [-11.05, 9.85, 22.31], [-11.89, 4.28, 22.33], [-6.21, 0.64, 22.61], [-10.39, 2.67, 23.08], [-6.07, 5.64, 36.14], [-6.07, 3.03, 36.17], [-8.05, 6.94, 35.01], [-8.05, 4.33, 35.01], [-6.07, 3.03, 33.59], [-6.07, 5.63, 33.61], [-8.05, 4.33, 32.26], [-8.05, 6.93, 32.26], [-6.07, 5.63, 30.91], [-6.07, 3.03, 30.91], [-8.05, 6.94, 29.56], [-8.05, 4.33, 29.56], [-6.09, 3.03, 28.21], [-6.08, 5.63, 28.21], [-8.06, 4.34, 26.72], [-8.05, 6.94, 26.89], [-6.02, 5.64, 25.54], [-6.06, 3.04, 25.61], [-7.98, 6.8, 24.2], [-7.79, 4.23, 23.83], [-6.07, 0.43, 36.14], [-6.07, 8.24, 36.17], [-8.05, 1.73, 35.01], [-8.05, 9.53, 35.01], [-6.07, 8.24, 33.59], [-6.07, 0.43, 33.61], [-8.05, 9.54, 32.26], [-8.05, 1.73, 32.26], [-6.07, 0.43, 30.91], [-6.07, 8.24, 30.91], [-8.05, 1.73, 29.56], [-8.05, 9.54, 29.56], [-6.09, 8.24, 28.19], [-6.07, 0.43, 28.21], [-8.06, 9.55, 26.89], [-8.05, 1.73, 26.79], [-6.08, 0.41, 25.54], [-6.08, 8.25, 25.49], [-7.93, 1.6, 23.96], [-8.02, 9.41, 24.18], [-10.04, 5.64, 36.14], [-10.04, 3.03, 36.17], [-0.11, 6.94, 35.01], [-0.11, 4.33, 35.01], [-10.04, 3.03, 33.59], [-10.04, 5.63, 33.61], [-0.11, 4.33, 32.26], [-0.11, 6.93, 32.26], [-10.04, 5.63, 30.91], [-10.04, 3.03, 30.91], [-0.11, 6.94, 29.56], [-0.11, 4.33, 29.56], [-10.01, 3.04, 28.21], [-10.02, 5.64, 28.18], [-0.08, 4.31, 26.97], [-0.12, 6.91, 26.75], [-10.01, 5.63, 25.4], [-10.05, 3.0, 25.53], [-0.08, 6.96, 24.04], [-0.22, 4.38, 24.34], [-10.04, 0.43, 36.14], [-10.04, 8.24, 36.17], [-0.11, 1.73, 35.01], [-0.11, 9.53, 35.01], [-10.04, 8.24, 33.59], [-10.04, 0.43, 33.61], [-0.11, 9.54, 32.26], [-0.11, 1.73, 32.26], [-10.04, 0.43, 30.91], [-10.04, 8.24, 30.91], [-0.11, 1.73, 29.56], [-0.11, 9.54, 29.56], [-10.05, 8.22, 28.17], [-10.03, 0.42, 28.2], [-0.09, 9.51, 26.88], [-0.09, 1.72, 26.92], [-10.04, 0.42, 25.45], [-10.0, 8.23, 25.45], [-0.4, 1.76, 24.31], [-0.08, 9.52, 24.19], [-2.1, 5.64, 36.14], [-2.1, 3.03, 36.17], [-4.08, 6.94, 35.01], [-4.08, 4.33, 35.01], [-2.1, 3.03, 33.59], [-2.1, 5.63, 33.61], [-4.08, 4.33, 32.26], [-4.08, 6.93, 32.26], [-2.1, 5.63, 30.91], [-2.1, 3.03, 30.91], [-4.08, 6.94, 29.56], [-4.08, 4.33, 29.56], [-2.1, 3.03, 28.22], [-2.1, 5.63, 28.19], [-4.13, 4.34, 26.84], [-4.1, 6.95, 26.87], [-2.23, 5.74, 25.41], [-2.13, 3.14, 25.61], [-4.21, 7.01, 24.15], [-4.0, 4.32, 23.97], [-2.1, 0.43, 36.14], [-2.1, 8.24, 36.17], [-4.08, 1.73, 35.01], [-4.08, 9.53, 35.01], [-2.1, 8.24, 33.59], [-2.1, 0.43, 33.61], [-4.08, 9.54, 32.26], [-4.08, 1.73, 32.26], [-2.1, 0.43, 30.91], [-2.1, 8.24, 30.91], [-4.08, 1.73, 29.56], [-4.08, 9.54, 29.56], [-2.08, 8.22, 28.17], [-2.09, 0.41, 28.26], [-4.1, 9.54, 26.9], [-4.09, 1.73, 26.86], [-2.03, 0.42, 25.7], [-2.14, 8.28, 25.44], [-3.25, 1.68, 23.79], [-4.1, 9.73, 24.22]], "relaxed_positions_A": [[-1.73, 2.6, 7.03], [-2.98, 0.79, 7.63], [-2.98, 4.41, 7.63], [-3.82, 9.78, 7.8], [-2.14, 5.86, 7.8], [-2.14, 9.76, 7.8], [-3.83, 5.84, 7.8], [-11.84, 7.79, 7.89], [-5.94, 3.44, 8.26], [-11.89, 1.77, 8.26], [-1.45, 0.82, 8.57], [-4.5, 4.35, 8.55], [-4.5, 0.85, 8.55], [-1.45, 4.39, 8.57], [-2.98, 8.66, 8.87], [-2.99, 6.96, 8.87], [-2.98, 1.75, 9.16], [-2.98, 3.46, 9.16], [-4.49, 9.61, 9.38], [-1.47, 6.02, 9.38], [-1.47, 9.6, 9.38], [-4.49, 6.01, 9.38], [-5.96, 6.73, 9.96], [-5.96, 8.89, 9.95], [-11.86, 2.6, 10.41], [-2.05, 0.68, 10.29], [-3.91, 4.53, 10.29], [-3.91, 0.68, 10.29], [-2.05, 4.53, 10.29], [-2.98, 9.58, 10.43], [-2.98, 6.04, 10.43], [-4.46, 7.81, 11.04], [-1.5, 7.81, 11.04], [-5.95, 6.07, 11.63], [-5.95, 9.55, 11.62], [-0.94, 4.54, 11.72], [-5.02, 0.66, 11.72], [-5.01, 4.55, 11.72], [-0.94, 0.66, 11.72], [-2.98, 2.6, 11.95], [-2.98, 8.94, 12.11], [-2.98, 6.68, 12.11], [-4.48, 6.02, 12.68], [-1.47, 9.6, 12.68], [-1.47, 6.02, 12.68], [-4.48, 9.6, 12.68], [-5.95, 3.48, 12.85], [-5.95, 1.73, 12.85], [-5.95, 6.94, 13.24], [-5.95, 8.68, 13.24], [-1.47, 4.39, 13.41], [-4.48, 0.81, 13.41], [-4.48, 4.39, 13.41], [-1.47, 0.81, 13.41], [-2.98, 1.48, 13.98], [-2.98, 3.73, 13.98], [-2.98, 7.81, 14.14], [-5.03, 5.87, 14.37], [-0.93, 9.75, 14.37], [-0.93, 5.87, 14.37], [-5.03, 9.75, 14.37], [-5.95, 4.35, 14.47], [0.0, 0.86, 14.47], [-1.49, 2.6, 15.07], [-4.47, 2.6, 15.07], [-2.98, 0.86, 15.67], [-2.98, 4.35, 15.67], [-3.9, 9.75, 15.77], [-2.05, 5.87, 15.77], [-2.05, 9.75, 15.77], [-3.9, 5.87, 15.77], [0.0, 7.81, 16.0], [-5.95, 3.73, 16.16], [-5.95, 1.48, 16.16], [-1.51, 0.81, 16.73], [-4.45, 4.39, 16.73], [-4.45, 0.81, 16.73], [-1.51, 4.39, 16.73], [-2.98, 8.68, 16.89], [-2.98, 6.94, 16.89], [-2.98, 1.73, 17.29], [-2.98, 3.48, 17.29], [-4.45, 9.6, 17.45], [-1.51, 6.02, 17.45], [-1.51, 9.6, 17.45], [-4.45, 6.02, 17.45], [-5.95, 6.68, 18.03], [-5.95, 8.94, 18.03], [-5.77, 2.6, 18.2], [-2.05, 0.66, 18.4], [-3.9, 4.55, 18.44], [-3.9, 0.67, 18.43], [-2.05, 4.56, 18.41], [-2.99, 9.55, 18.53], [-2.99, 6.08, 18.53], [-4.5, 7.82, 19.2], [-1.5, 7.82, 19.15], [-5.95, 6.03, 19.74], [-5.96, 9.61, 19.73], [-0.96, 4.54, 19.83], [-5.02, 0.72, 19.88], [-5.01, 4.52, 19.91], [-0.92, 0.68, 19.77], [-2.8, 2.68, 19.91], [-2.99, 8.96, 20.23], [-2.99, 6.7, 20.25], [-4.48, 6.03, 20.84], [-1.5, 9.65, 20.76], [-1.52, 6.0, 20.81], [-4.49, 9.63, 20.83], [-11.9, 3.46, 20.86], [-5.99, 1.75, 20.99], [-5.98, 6.97, 21.28], [-5.98, 8.68, 21.27], [-1.51, 4.33, 21.56], [-4.54, 0.82, 21.67], [-4.5, 4.41, 21.7], [-1.47, 0.89, 21.43], [-2.92, 1.68, 21.95], [-2.99, 3.5, 22.14], [-2.49, 7.93, 22.39], [-5.09, 5.97, 22.51], [-0.84, 9.86, 22.35], [-0.84, 5.79, 22.42], [-5.13, 9.71, 22.48], [-6.08, 4.55, 22.61], [0.01, 0.95, 22.4], [-5.55, 2.59, 23.2], [-7.69, 2.6, 7.03], [-8.93, 0.79, 7.63], [-8.94, 4.41, 7.63], [-9.78, 9.78, 7.8], [-8.1, 5.86, 7.8], [-8.1, 9.76, 7.8], [-9.78, 5.84, 7.8], [-5.89, 7.79, 7.89], [-11.89, 3.44, 8.26], [-5.94, 1.77, 8.26], [-7.4, 0.82, 8.57], [-10.45, 4.35, 8.55], [-10.45, 0.85, 8.55], [-7.41, 4.39, 8.57], [-8.94, 8.66, 8.87], [-8.94, 6.96, 8.87], [-8.94, 1.75, 9.16], [-8.94, 3.46, 9.16], [-10.45, 9.61, 9.38], [-7.42, 6.02, 9.38], [-7.42, 9.6, 9.38], [-10.45, 6.01, 9.38], [-0.0, 6.73, 9.96], [-0.0, 8.89, 9.95], [-5.9, 2.6, 10.41], [-8.0, 0.68, 10.29], [-9.86, 4.53, 10.29], [-9.86, 0.68, 10.29], [-8.01, 4.53, 10.29], [-8.93, 9.58, 10.43], [-8.93, 6.04, 10.43], [-10.41, 7.81, 11.04], [-7.45, 7.81, 11.04], [-11.91, 6.07, 11.63], [-0.0, 9.55, 11.62], [-6.89, 4.54, 11.72], [-10.97, 0.66, 11.72], [-10.97, 4.55, 11.72], [-6.9, 0.66, 11.72], [-8.93, 2.6, 11.95], [-8.93, 8.94, 12.11], [-8.93, 6.68, 12.11], [-10.44, 6.02, 12.68], [-7.43, 9.6, 12.68], [-7.43, 6.02, 12.68], [-10.44, 9.6, 12.68], [0.0, 3.48, 12.85], [-11.91, 1.73, 12.85], [0.0, 6.94, 13.24], [0.0, 8.68, 13.24], [-7.43, 4.39, 13.41], [-10.44, 0.81, 13.41], [-10.44, 4.39, 13.41], [-7.43, 0.81, 13.41], [-8.93, 1.48, 13.98], [-8.93, 3.73, 13.98], [-8.93, 7.81, 14.14], [-10.98, 5.87, 14.37], [-6.88, 9.75, 14.37], [-6.88, 5.87, 14.37], [-10.98, 9.75, 14.37], [0.0, 4.35, 14.47], [-5.95, 0.86, 14.47], [-7.44, 2.6, 15.07], [-10.42, 2.6, 15.07], [-8.93, 0.86, 15.67], [-8.93, 4.35, 15.67], [-9.86, 9.75, 15.77], [-8.0, 5.87, 15.77], [-8.0, 9.75, 15.77], [-9.86, 5.87, 15.77], [-5.95, 7.81, 16.0], [0.0, 3.73, 16.16], [0.0, 1.48, 16.16], [-7.46, 0.81, 16.73], [-10.4, 4.39, 16.73], [-10.4, 0.81, 16.73], [-7.46, 4.39, 16.73], [-8.93, 8.68, 16.89], [-8.93, 6.94, 16.89], [-8.93, 1.73, 17.29], [-8.93, 3.48, 17.29], [-10.4, 9.6, 17.45], [-7.46, 6.02, 17.45], [-7.46, 9.6, 17.45], [-10.4, 6.02, 17.45], [0.0, 6.68, 18.03], [0.0, 8.94, 18.03], [-11.81, 2.6, 18.2], [-8.0, 0.66, 18.4], [-9.87, 4.56, 18.41], [-9.86, 0.66, 18.4], [-8.0, 4.56, 18.41], [-8.93, 9.54, 18.51], [-8.93, 6.08, 18.52], [-10.43, 7.81, 19.11], [-7.41, 7.81, 19.16], [-0.01, 6.05, 19.71], [-11.9, 9.58, 19.68], [-6.89, 4.54, 19.86], [-10.95, 0.69, 19.79], [-10.97, 4.55, 19.81], [-6.9, 0.7, 19.83], [-8.75, 2.61, 19.74], [-8.94, 8.92, 20.18], [-8.93, 6.72, 20.2], [-10.4, 6.03, 20.78], [-7.47, 9.6, 20.75], [-7.46, 6.05, 20.79], [-10.4, 9.63, 20.75], [-5.98, 3.5, 21.02], [-11.89, 1.77, 20.84], [-0.01, 6.95, 21.27], [-11.91, 8.72, 21.23], [-7.48, 4.43, 21.55], [-10.39, 0.87, 21.48], [-10.37, 4.38, 21.49], [-7.5, 0.81, 21.52], [-8.89, 1.73, 21.85], [-8.87, 3.51, 21.86], [-9.43, 7.89, 22.3], [-11.05, 5.83, 22.4], [-6.97, 9.64, 22.42], [-6.96, 6.0, 22.48], [-11.04, 9.85, 22.36], [-11.88, 4.31, 22.39], [-6.14, 0.7, 22.55], [-10.39, 2.63, 23.11], [-6.04, 5.45, 36.19], [-6.04, 2.84, 36.22], [-8.03, 6.75, 35.06], [-8.03, 4.14, 35.06], [-6.04, 2.85, 33.64], [-6.04, 5.45, 33.66], [-8.03, 4.15, 32.31], [-8.03, 6.75, 32.31], [-6.04, 5.45, 30.96], [-6.04, 2.84, 30.96], [-8.03, 6.75, 29.61], [-8.03, 4.15, 29.61], [-6.06, 2.84, 28.27], [-6.05, 5.45, 28.25], [-8.04, 4.15, 26.79], [-8.02, 6.74, 26.91], [-6.02, 5.44, 25.55], [-6.02, 2.85, 25.66], [-7.98, 6.71, 24.23], [-7.84, 4.11, 23.94], [-6.04, 0.24, 36.19], [-6.04, 8.05, 36.22], [-8.03, 1.55, 35.06], [-8.03, 9.35, 35.06], [-6.04, 8.05, 33.64], [-6.04, 0.24, 33.66], [-8.03, 9.36, 32.31], [-8.03, 1.54, 32.31], [-6.04, 0.24, 30.96], [-6.04, 8.05, 30.96], [-8.03, 1.54, 29.61], [-8.03, 9.36, 29.61], [-6.06, 8.05, 28.24], [-6.05, 0.24, 28.25], [-8.02, 9.36, 26.92], [-8.03, 1.53, 26.79], [-5.99, 0.25, 25.57], [-6.05, 8.06, 25.52], [-7.8, 1.44, 23.88], [-8.01, 9.27, 24.25], [-10.01, 5.45, 36.19], [-10.01, 2.84, 36.22], [-0.09, 6.75, 35.06], [-0.09, 4.14, 35.06], [-10.01, 2.85, 33.64], [-10.01, 5.45, 33.66], [-0.09, 4.15, 32.31], [-0.09, 6.75, 32.31], [-10.01, 5.45, 30.96], [-10.01, 2.84, 30.96], [-0.09, 6.75, 29.61], [-0.09, 4.15, 29.61], [-9.98, 2.84, 28.25], [-9.99, 5.44, 28.24], [-0.08, 4.15, 27.02], [-0.08, 6.74, 26.87], [-10.0, 5.44, 25.48], [-10.04, 2.82, 25.57], [-0.08, 6.75, 24.19], [-0.2, 4.12, 24.4], [-10.01, 0.24, 36.19], [-10.01, 8.05, 36.22], [-0.09, 1.55, 35.06], [-0.09, 9.35, 35.06], [-10.01, 8.05, 33.64], [-10.01, 0.24, 33.66], [-0.09, 9.36, 32.31], [-0.09, 1.54, 32.31], [-10.01, 0.24, 30.96], [-10.01, 8.05, 30.96], [-0.09, 1.54, 29.61], [-0.09, 9.36, 29.61], [-10.02, 8.05, 28.24], [-9.99, 0.25, 28.24], [-0.07, 9.36, 26.92], [-0.08, 1.54, 27.0], [-10.01, 0.24, 25.49], [-9.98, 8.05, 25.55], [-0.36, 1.54, 24.36], [-0.05, 9.29, 24.26], [-2.07, 5.45, 36.19], [-2.07, 2.84, 36.22], [-4.06, 6.75, 35.06], [-4.06, 4.14, 35.06], [-2.07, 2.85, 33.64], [-2.07, 5.45, 33.66], [-4.06, 4.15, 32.31], [-4.06, 6.75, 32.31], [-2.07, 5.45, 30.96], [-2.07, 2.84, 30.96], [-4.06, 6.75, 29.61], [-4.06, 4.15, 29.61], [-2.08, 2.85, 28.28], [-2.07, 5.46, 28.26], [-4.09, 4.17, 26.89], [-4.08, 6.76, 26.94], [-2.14, 5.52, 25.58], [-2.1, 2.9, 25.66], [-4.14, 6.81, 24.22], [-3.87, 4.19, 24.14], [-2.07, 0.24, 36.19], [-2.07, 8.05, 36.22], [-4.06, 1.55, 35.06], [-4.06, 9.35, 35.06], [-2.07, 8.05, 33.64], [-2.07, 0.24, 33.66], [-4.06, 9.36, 32.31], [-4.06, 1.54, 32.31], [-2.07, 0.24, 30.96], [-2.07, 8.05, 30.96], [-4.06, 1.54, 29.61], [-4.06, 9.36, 29.61], [-2.06, 8.05, 28.24], [-2.07, 0.24, 28.29], [-4.08, 9.37, 26.95], [-4.07, 1.54, 26.92], [-2.1, 0.2, 25.68], [-2.09, 8.07, 25.54], [-3.39, 1.5, 23.89], [-4.07, 9.38, 24.28]], "largest_force_eV_per_A": 0.069}, "notes_on_the_results": {"warnings": ["Alone, the slab of MgB₇ has states deep in its gap, as a face that isn't fully reconstructed does. Its bare levels, the dipole and the work may therefore be far from a real surface's, and so may the line-up where the crystals hardly bond."]}, "run_times": ["structure search with the learned potential PET-MAD and D3 (376 atoms): 1,126 s on 16 vCPUs (AMD EPYC).", "r²SCAN+rVV10 potentials and edges of a bulk crystal in our DFT code (32 atoms): 11 s on 16 vCPUs (Intel Xeon).", "HSE06 band edges of a bulk crystal in our DFT code (32 atoms): 22 s on 16 vCPUs (Intel Xeon).", "r²SCAN+rVV10 relaxation of a slab in our DFT code, 5 runs (120 to 376 atoms): 172 to 2,658 s each on 16 vCPUs (AMD EPYC).", "r²SCAN+rVV10 single point of a slab in our DFT code, 4 runs (120 to 376 atoms): 75 to 1,870 s each on 60 vCPUs (AMD EPYC, Intel Xeon).", "r²SCAN+rVV10 single point of a slab in our DFT code (256 atoms): 242 s on 16 vCPUs (AMD EPYC)."]}